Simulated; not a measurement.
{"reaction": "WOF3I + HI → WOF2I2 + HF", "what": "Protolysis in the gas: the I of HI takes the place of F on W, and that leaves with its H.", "about": "One reaction of two uncharged molecules in the gas. The first is a precursor for atomic layer or chemical vapour deposition, a fragment of one or the product of its earlier exchanges, and the other a co-reactant, etchant, by-product or radical that it may meet. Such reactions run where doses overlap, and are only analogues of those on a surface. The reaction was listed by rule, so the same pair may react faster in another way, and its molecules may never have been made. Each is taken as a monomer, though some, such as BH3 and many of Al's, dimerise. Formulas show which atoms are joined, and no multiple bonds.", "method": {"program": "PySCF 2.15.1, in Gaussian basis sets with density fitting. Elements beyond Kr have scalar-relativistic core potentials, and lighter ones no relativity.", "search": "The learned potential OrbMol-v2 searched each molecule's shapes, conformers and spins. It sought the path from random guesses with the bonds half made, and by drawing the free molecules together, and followed each saddle down on both sides. Isomers of one complex are taken to interconvert freely.", "structures": "The lowest few forms of each molecule and the lowest path's saddles were relaxed in ωB97X-D3(BJ), in def2-TZVP with def2-SVP on C and H. So were that path's intermediates, and the reactants' complex and the deepest one where the potential binds them by over 34 kJ/mol, in one whole spin. That functional also gave the harmonic vibrations (by finite differences), the dipoles, the Mayer bond orders and the Hirshfeld charges, whose free atoms are spherical, spin-restricted Hartree–Fock ones.", "energies": "Single points on those structures in def2-TZVPD, with no counterpoise correction. ωB97M-V is the main method, and each molecule has the spin that is lowest in it. Open shells are unrestricted, and so is a singlet saddle, pair's complex or molecule with a partly filled d shell, where ωB97X-D3(BJ) finds that lower. Those states were tested for stability only in that functional, from which the others start. The d⁰ molecules of Cr, Ru and Os were tested too, unless a doubt says otherwise, but are taken as open shells only where all four functionals prefer that by 8 kJ/mol or more, since exact exchange favours it. Other singlet molecules are restricted and untested. r²SCAN has no exact exchange, and usually puts barriers too low. Spin–orbit coupling is left out, but for the levels of free O, OH and halogen atoms, which are from separate first-order PBE0 runs in our DFT code.", "CCSD(T)": "On restricted Hartree–Fock orbitals with a frozen core, in def2-TZVPP, plus MP2's change on going to def2-QZVPP. It isn't extrapolated to a complete basis. Transition metals' outer s and p shells, and the d shells of Ga to Br and In to I, are correlated in these valence bases with no counterpoise correction, which overbinds their saddles and complexes (by up to 26 kJ/mol, or 39%, in a few tests in MP2).", "thermal_terms": "Ideal gases at 1 bar, of rigid rotors with unscaled harmonic vibrations, each in one conformer. The entropy of modes under about 100 cm⁻¹ is damped by Grimme's formula. All the methods share these terms.", "rates": "Transition-state theory from the free reactants over each saddle, with Eckart's tunnelling. That is in series with their meeting, as hard spheres 5 Å across, and with the products' parting, by detailed balance with such a meeting (or for a single product, with its falling apart at kT/h). They're forward rates, in the limit of high pressure, with any complex in a steady state. An error of 10 kJ/mol changes one eightfold at 300 °C. The shared entropies' error can be tenfold too, and isn't in the spread."}, "known_errors": ["Against measurements on small molecules, ωB97M-V missed three of our five marks. Its reaction enthalpies are off by 7 kJ/mol on average (8%) in 27 cases with no transition metal, which passed, and by 20 (24%) in 14 with one, which missed. Its 16 rates of abstraction are off threefold on average, which passed. Its 12 other rates are off twentyfold, and their changes between like cases by 106%, which missed. The worst are its only two of transition metals: Ti(NMe2)4 with NH3 is ten million times too slow, for no known reason, and Fe(CO)4 with H2, which changes spin, 20,000 times too fast. Its 20 activation energies are off by 7 kJ/mol (42%), which missed. In that order CCSD(T), which lacks that Ti case, is off by 6%, 16%, elevenfold, eightfold and 21%. Four more cases have no calculated rate. Nearly all the rates are of silanes and germanes, and none is of Mo, W, Ru, Rh or Ir, nor of an exchange between centres, a silylation, an addition to an oxo or a transfer of O.", "In 47 random cases with a rate, most of them small, a separate search from other random starts gave one over ten times higher in 1 (2%), by 300,000 times, and over ten times lower in 2.", "DFT refines only the potential's lowest saddle for a stage, unless that fails. "], "molecules": {"WOF3I": {"spin": "singlet", "reacting_bonds": ["W–F 1.85 Å, order 1.02"], "charges_e": ["W +0.86"], "dipole_D": 1.15, "symmetry_number": 1}, "HI": {"spin": "singlet", "reacting_bonds": ["H–I 1.61 Å, order 0.99"], "dipole_D": 0.51, "symmetry_number": 1}, "WOF2I2": {"spin": "singlet", "reacting_bonds": ["W–I 2.62 Å, order 1.09"], "charges_e": ["W +0.71"], "dipole_D": 0.74, "symmetry_number": 2}, "HF": {"spin": "singlet", "reacting_bonds": ["H–F 0.93 Å, order 0.97"], "dipole_D": 1.9, "symmetry_number": 1}}, "reaction_enthalpy_at_298_K_kJ_mol": {"ωB97M-V": 34.5, "PW6B95-D3(BJ)": 21.4, "PBE0-D3(BJ)": 19.6, "r²SCAN-D4": 32.7, "CCSD(T)": 20.8, "range": "14.9 kJ/mol, 58% of their mean size", "signs": "agree"}, "of_which_zero_point_kJ_mol": 5.7, "reaction_entropy_at_298_K_J_mol_K": -11.2, "ωB97M-V_reaction_free_energy_at_1_bar_kJ_mol": {"100 °C": 38.8, "200 °C": 40.2, "300 °C": 41.5, "400 °C": 42.9}, "paths": [{"whole_spin": "singlet", "tries": 192, "path": "The lowest found. A lower one may exist.", "stages": [{"saddle_between": "the reactants' complex and the products' complex, by descents in DFT", "imaginary_mode_cm-1": "662i", "enthalpy_over_the_free_reactants_at_298_K_kJ_mol": {"ωB97M-V": 52.3, "PW6B95-D3(BJ)": 47.2, "PBE0-D3(BJ)": 41.4, "r²SCAN-D4": 40.5, "CCSD(T)": 42.7, "range": "11.8 kJ/mol, 26% of their mean size", "signs": "agree"}, "of_which_zero_point_kJ_mol": 0.1, "entropy_at_298_K_J_mol_K": -157.9, "parting": ["W–F 2.09 Å, order 0.51", "H–I 1.86 Å, order 0.55"], "forming": ["W–I 2.99 Å, order 0.48", "H–F 1.19 Å, order 0.40"], "charge_on_the_first_reactants_atoms_e": 0.02, "structure_Å": "W 0.00 0.00 0.00; F -1.48 0.74 -0.82; F -1.41 -1.43 0.55; F 0.98 -0.87 1.30; I 1.39 2.16 0.03; O 0.63 -0.79 -1.33; I -1.56 0.82 2.42; H -1.77 -0.77 1.47"}], "lowest_complexes_found": [{"what": "the products' complex", "enthalpy_over_the_free_reactants_at_298_K_kJ_mol": {"ωB97M-V": 1.6, "PW6B95-D3(BJ)": -7.1, "PBE0-D3(BJ)": -7.5, "r²SCAN-D4": 0.2, "range": "9.1 kJ/mol, of values near zero", "signs": "too near zero to tell"}, "entropy_at_298_K_J_mol_K": -137.8, "parting": ["W–F 2.53 Å, order 0.19", "H–I 2.60 Å, order 0.07"], "forming": ["W–I 2.69 Å, order 0.89", "H–F 0.94 Å, order 0.89"], "charge_on_the_first_reactants_atoms_e": -0.09}]}], "rates": {"°C": [100, 200, 300, 400], "log10_rate_constant_cm3_per_molecule_and_s": {"ωB97M-V": [-21.9, -20.2, -19.1, -18.3], "PW6B95-D3(BJ)": [-21.2, -19.7, -18.6, -17.9], "PBE0-D3(BJ)": [-20.4, -19.0, -18.1, -17.5], "r²SCAN-D4": [-20.2, -18.9, -18.0, -17.4], "CCSD(T)": [-20.5, -19.2, -18.2, -17.6], "range": [1.7, 1.3, 1.1, 0.9]}, "ωB97M-V_log10_chance_per_collision": [-12.2, -10.6, -9.6, -8.8], "ωB97M-V_limited_at_300_°C_by": "a saddle", "ωB97M-V_tunnelling_factor_at_the_highest_saddle": [1.3, 1.2, 1.1, 1.1]}, "run_times": ["search over shapes, conformers and spins, with the learned potential OrbMol-v2, 4 runs (2 to 6 atoms): 7 to 26 s each on 4 vCPUs (AMD EPYC, Intel Xeon).", "ωB97X-D3(BJ) relaxations and vibrations, and single points in four functionals, in PySCF, 2 runs (6 atoms): 312 to 621 s each on 8 vCPUs (AMD EPYC).", "ωB97X-D3(BJ) relaxations and vibrations, and single points in four functionals, in PySCF, 2 runs (2 atoms): 10 to 11 s each on 4 vCPUs (AMD EPYC).", "search for a reaction's path, with the learned potential OrbMol-v2, 2 runs (8 atoms): 125 to 318 s each on 16 vCPUs (AMD EPYC).", "ωB97X-D3(BJ) saddle search and vibrations, and single points in four functionals, in PySCF (8 atoms): 2,267 s on 8 vCPUs (Intel Xeon).", "ωB97X-D3(BJ) relaxation of a complex, its vibrations, and single points in four functionals, in PySCF (8 atoms): 999 s on 8 vCPUs (Intel Xeon).", "CCSD(T) in a triple-zeta basis, and MP2 in that and a quadruple-zeta one, in PySCF, 3 runs (6 to 8 atoms): 618 to 2,986 s each on 16 vCPUs (AMD EPYC).", "CCSD(T) in a triple-zeta basis, and MP2 in that and a quadruple-zeta one, in PySCF, 2 runs (2 atoms): 4 to 5 s each on 4 vCPUs (AMD EPYC)."]}